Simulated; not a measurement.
{"material": "Fm-3m Al(110) on F-43m ZnS(110)", "family": "metals on semiconductors and insulators", "design": {"substrate": "ZnS", "film": "Al", "fit": 1}, "method": "One abrupt interface between two stoichiometric slabs in vacuum, at 0 K, with the film strained to the substrate. Indices are on the axes of each space group's standard setting. Each crystal was relaxed beforehand in r²SCAN+rVV10 in VASP. The learned potential PET-MAD ranked its faces and endings, and with D3 chose the arrangement, and but for magnetic metals and some other magnets set the film's thinning and inner displacements and each slab's far face, which DFT holds as they are. r²SCAN+rVV10 in our DFT code (PAW, 480 eV, dipole correction) relaxed up to 6 Å on each side of the interface, and the same atoms of each slab alone, for up to three pairs of endings. The values are those of the pair with the highest work of separation less the cost of its two cuts, which is the potential's less what the bare slabs gain in DFT. Band edges are those of the unstrained bulk crystals in HSE06, plus any spin–orbit shift from r²SCAN in VASP, lined up by the atoms' potentials in each slab's middle, and followed to the interface along any field there.", "check_against_measurements": {"summary": "The barriers were compared with published measurements on 249 pairs, whatever face was measured and with a pair's two barriers related by its measured gap, and were 0.45 eV off for electrons and 0.53 for holes (root mean square), with the largest misses on wide gaps. Their differences between two substrates under one metal beat predicting none, though for electrons only narrowly without the gaps of over 5 eV, but those between two metals on one substrate didn't: they were 0.44 eV off against 0.38, though 70% of those measured at 0.2 eV or more had the right sign. The works were compared with those of 62 pairs, mostly from liquid drops on ceramics or glass and then raised by 28% (the median by which the solid metals' calculated surface energies exceed their liquids' measured surface tensions), and were 0.76 J/m² too high on average, most of all on nitrides, SiC and diamond, and their differences were worse than predicting none (1.04 against 0.54 J/m²). The dipole is unchecked. Where two metals' barriers were calculated to differ by 0.65 eV or more, the measured difference was typically a third of that, so a ranking of metals is the calculation's, and may not hold in real contacts. The 25 electron barriers that were calculated at 0.6 eV or less, with 1.5 eV or more for holes, were 0.5 eV too low on average. About a fifth of the library was added after this comparison: most of its magnets, ordered alloys and semimetals, every crystal of over 24 atoms, and those with Pr, Nd or a noble gas. Eleven electron barriers with those metals, seven of them Cr's, were then 0.77 eV off, or 0.43 without Cr on BN, which was 2.2 eV too low. Three more were stopped unfinished.", "properties": {"electron barrier": {"bar": "missed, with an error in a change of substrate of 0.63 eV, against a bar of 0.40 and 1.31 for predicting no change", "least_change_taken_as_resolved": "0.65 eV"}, "hole barrier": {"bar": "missed, with an error in a change of substrate of 0.80 eV, against a bar of 0.40 and 1.71 for predicting no change", "least_change_taken_as_resolved": "0.8 eV"}}, "failed": {"a barrier's change between two metals on one substrate": "an error of 0.44 eV, against a bar of 0.40 and 0.38 for predicting no change", "work of separation": "an error in a change of 1.04 J/m², against a bar of 0.45 and 0.54 for predicting no change"}}, "known_limit": "Against measurements of liquid metals on crystals with a gap, this method's works of separation did worse than predicting no change. They are those of ideal, clean faces, and can be many times the measured ones, above all on diamond, SiC and nitrides. Our DFT code often warns that a k-mesh, which is shifted off Γ, lacks the crystal's symmetry. For 107 bulk crystals with that warning, the HSE06 gaps were within 0.1 eV of VASP's. Its effect on the slabs is untested.", "warnings": ["Nothing tests how far the two crystals would react in time, or whether this interface could be grown. Other faces, endings or oxygen contents can give very different values."], "substrate": {"formula": "ZnS", "space_group": "F-43m", "lattice_lengths_A": [5.37, 5.37, 5.37], "face": "(110)", "cells_in_the_ending": 1, "outer_planes_before_relaxing": "ZnS, ZnS at 1.9 Å", "on_the_relaxed_bare_face": "each element's outermost atom lies at a depth of 0.0 Å for S and 0.6 Å for Zn", "hse06_gap_eV": 3.4, "r2scan_rvv10_gap_without_spin_orbit_coupling_eV": 2.7, "spin_orbit_coupling_included": true, "bare_ionisation_energy_eV": 6.79, "bare_electron_affinity_eV": 3.39}, "film": {"formula": "Al", "space_group": "Fm-3m", "lattice_lengths_A": [3.978, 3.978, 3.978], "face": "(110)", "cells_in_the_ending": 1, "outer_planes_before_relaxing": "Al, Al at 1.4 Å, Al at 2.8 Å", "note": "The lattice lengths are the unstrained crystal's, and the bare levels the strained film's.", "bare_work_function_eV": 4.2}, "fit": "11 cells of Al(110) on 6 of ZnS(110), with [3-3-2] along [1-1-1], in 122.4 Å² and 219 atoms; the film is strained by −0.3% and −0.3% in the plane and +0.5% along its normal", "values": {"electron_barrier_eV": 1.2, "hole_barrier_eV": 2.21, "work_of_separation_J_per_m2": 0.65, "shortest_distance_across_A": 2.31, "interface_dipole_eV": -0.39}, "standard_errors": {}, "definitions": {"electron_barrier_eV": "The substrate's conduction edge less the Fermi level.", "hole_barrier_eV": "The Fermi level less the substrate's valence edge.", "work_of_separation_J_per_m2": "The energy to part the interface into two relaxed slabs, with the film still strained.", "shortest_distance_across_A": "The shortest distance between an atom of the substrate and one of the film.", "interface_dipole_eV": "How far joining raises the film's levels against the substrate's, from where a common vacuum level puts them."}, "search": ["the learned potential PET-MAD, with D3's dispersion, relaxed 32 placings, and has a work of separation of 0.81 J/m² for this one", "ZnS ends, before relaxing and in one cell of its face, in ZnS, ZnS at 1.9 Å"], "other_endings": [], "bonding": "shortest distance across 2.31 Å (Al–S, the film's atom first); contacts within 1.17 times their covalent radii and 0.7 Å of both atoms' shortest: Al–S 4.9 per nm² at 2.31–2.62 Å, Al–Zn 4.9 per nm² at 2.46–2.64 Å", "structure": {"cell_A": [[7.595, 5.37, 0.0], [-7.595, 10.741, 0.0], [0.0, 0.0, 44.8]], "symbols": "Zn S Zn S Zn S Zn S Zn S Zn S Zn S Zn S Zn S Zn S Zn S Zn S Zn S Zn S Zn S Zn S Zn S Zn S Zn S Zn S Zn S Zn S Zn S Zn S Zn S Zn S Zn S Zn S Zn S Zn S Zn S Zn S Zn S Zn S Zn S Zn S Zn S Zn S Zn S Zn S Zn S Zn S Zn S Zn S Zn S Zn S Zn S Zn S Zn S Zn S Zn S Zn S Zn S Zn S Zn S Zn S Zn S Zn S Zn S Zn S Al Al Al Al Al Al Al Al Al Al Al Al Al Al Al Al Al Al Al Al Al Al Al Al Al Al Al Al Al Al Al Al Al Al Al Al Al Al Al Al Al Al Al Al Al Al Al Al Al Al Al Al Al Al Al Al Al Al Al Al Al Al Al Al Al Al Al Al Al Al Al Al Al Al Al Al Al Al Al Al Al Al Al Al Al Al Al Al Al Al Al Al Al Al Al Al Al Al Al", "substrate_atoms": 120, "positions_from_the_learned_potential_A": [[-1.9, 8.44, 7.64], [-0.0, 9.49, 7.07], [3.8, 10.74, 9.01], [-1.9, 6.71, 9.11], [-1.9, 8.07, 11.02], [-3.8, 9.42, 10.97], [-0.0, 10.74, 12.89], [-1.9, 6.71, 12.89], [-1.9, 8.06, 14.79], [-0.0, 9.4, 14.79], [3.8, 10.74, 16.69], [-1.9, 6.71, 16.69], [-1.9, 8.06, 18.59], [-3.8, 9.4, 18.59], [-3.8, 5.41, 20.45], [-1.89, 6.73, 20.49], [-1.88, 8.03, 22.42], [-3.8, 9.35, 22.43], [3.89, 10.55, 24.43], [-1.72, 6.48, 24.22], [-1.9, 13.81, 7.64], [-0.0, 14.86, 7.07], [-3.8, 10.74, 9.01], [-1.9, 12.08, 9.11], [-1.9, 13.44, 11.02], [3.8, 4.05, 10.97], [-0.0, 16.11, 12.89], [-1.9, 12.08, 12.89], [-1.9, 13.43, 14.79], [-0.0, 14.77, 14.79], [-3.8, 10.74, 16.69], [-1.9, 12.08, 16.69], [-1.9, 13.43, 18.59], [3.8, 4.03, 18.59], [-3.8, 10.69, 20.5], [-1.92, 12.06, 20.47], [-1.87, 13.41, 22.33], [3.78, 3.95, 22.33], [-3.96, 10.72, 24.28], [-1.98, 12.1, 24.24], [1.9, 3.07, 7.64], [3.8, 4.12, 7.07], [0.0, 16.11, 9.01], [-5.7, 12.08, 9.11], [1.9, 2.7, 11.02], [0.0, 4.05, 10.97], [3.8, 5.37, 12.89], [-5.7, 12.08, 12.89], [1.9, 2.69, 14.79], [3.8, 4.03, 14.79], [0.0, 0.0, 16.69], [1.9, 1.34, 16.69], [1.9, 2.69, 18.59], [0.0, 4.03, 18.59], [0.0, 16.1, 20.48], [-5.69, 12.05, 20.48], [1.82, 2.64, 22.37], [0.03, 4.06, 22.35], [7.39, 5.29, 24.23], [1.7, 1.32, 24.28], [1.9, 8.44, 7.64], [3.8, 9.49, 7.07], [0.0, 5.37, 9.01], [1.9, 6.71, 9.11], [1.9, 8.07, 11.02], [0.0, 9.42, 10.97], [3.8, 10.74, 12.89], [1.9, 6.71, 12.89], [1.9, 8.06, 14.79], [3.8, 9.4, 14.79], [-0.0, 5.37, 16.69], [1.9, 6.71, 16.69], [1.9, 8.06, 18.59], [-0.0, 9.4, 18.59], [0.01, 5.39, 20.47], [1.9, 6.74, 20.5], [1.91, 8.17, 22.34], [-0.03, 9.43, 22.43], [0.28, 5.13, 24.43], [1.98, 6.83, 24.25], [-5.7, 8.44, 7.64], [-3.8, 9.49, 7.07], [0.0, 10.74, 9.01], [1.9, 12.08, 9.11], [-5.7, 8.07, 11.02], [0.0, 14.79, 10.97], [-3.8, 10.74, 12.89], [1.9, 12.08, 12.89], [1.9, 13.43, 14.79], [-3.8, 9.4, 14.79], [-0.0, 10.74, 16.69], [1.9, 12.08, 16.69], [1.9, 13.43, 18.59], [0.0, 14.77, 18.59], [-0.01, 10.74, 20.48], [1.88, 12.09, 20.51], [1.91, 13.37, 22.45], [0.01, 14.72, 22.36], [-0.4, 10.37, 24.53], [2.07, 12.13, 24.48], [-1.9, 3.07, 7.64], [-0.0, 4.12, 7.07], [3.8, 5.37, 9.01], [5.7, 6.71, 9.11], [-1.9, 2.7, 11.02], [3.8, 9.42, 10.97], [-0.0, 5.37, 12.89], [5.7, 6.71, 12.89], [5.7, 8.06, 14.79], [-0.0, 4.03, 14.79], [3.8, 5.37, 16.69], [5.7, 6.71, 16.69], [5.7, 8.06, 18.59], [3.8, 9.4, 18.59], [3.79, 5.38, 20.45], [5.7, 6.71, 20.48], [-1.9, 2.77, 22.31], [3.8, 9.47, 22.35], [3.88, 5.66, 23.79], [5.68, 6.9, 24.23], [6.55, 4.68, 37.73], [4.13, 4.43, 36.4], [3.1, 6.64, 34.93], [4.14, 4.44, 33.55], [6.55, 4.68, 32.11], [4.12, 4.45, 30.68], [6.51, 4.69, 29.27], [4.1, 4.47, 27.57], [-0.95, 15.31, 26.53], [3.1, 6.63, 37.73], [0.68, 6.38, 36.4], [-0.35, 8.59, 34.93], [0.68, 6.39, 33.55], [3.1, 6.64, 32.11], [0.7, 6.38, 30.69], [3.13, 6.6, 29.3], [0.6, 6.42, 27.84], [2.92, 6.75, 26.47], [1.03, 11.02, 37.73], [-1.39, 10.78, 36.4], [-2.42, 12.98, 34.93], [-1.39, 10.79, 33.55], [1.03, 11.03, 32.11], [-1.39, 10.8, 30.72], [1.04, 11.03, 29.39], [-1.39, 10.82, 27.97], [1.08, 11.02, 26.62], [-2.43, 12.98, 37.73], [2.75, 1.99, 36.4], [1.72, 4.19, 34.93], [2.76, 2.0, 33.55], [-2.42, 12.98, 32.11], [2.74, 2.02, 30.67], [-2.44, 13.04, 29.32], [2.83, 2.02, 27.8], [-2.33, 12.92, 26.44], [1.72, 4.19, 37.73], [-0.7, 3.94, 36.4], [-1.73, 6.15, 34.93], [-0.7, 3.95, 33.55], [1.72, 4.2, 32.11], [-0.69, 3.93, 30.68], [1.71, 4.2, 29.24], [-0.77, 3.92, 27.74], [1.59, 4.21, 26.47], [-0.35, 8.58, 37.73], [-2.77, 8.34, 36.4], [-3.8, 10.54, 34.93], [-2.77, 8.34, 33.55], [-0.35, 8.59, 32.11], [-2.76, 8.35, 30.73], [-0.35, 8.6, 29.34], [-2.74, 8.29, 27.94], [-0.37, 8.7, 26.55], [-3.81, 10.53, 37.73], [-6.22, 10.29, 36.4], [0.34, 1.75, 34.93], [-6.22, 10.3, 33.55], [-3.8, 10.54, 32.11], [-6.24, 10.31, 30.7], [-3.81, 10.54, 29.37], [-6.2, 10.26, 27.93], [-3.79, 10.4, 26.71], [0.34, 1.75, 37.73], [5.52, 6.87, 36.4], [4.48, 9.08, 34.93], [5.52, 6.88, 33.55], [0.34, 1.75, 32.11], [5.52, 6.87, 30.66], [0.32, 1.76, 29.29], [5.51, 6.86, 27.71], [0.51, 1.66, 26.43], [-1.74, 6.14, 37.73], [-4.15, 5.9, 36.4], [-5.18, 8.1, 34.93], [-4.15, 5.9, 33.55], [-1.73, 6.15, 32.11], [-4.14, 5.88, 30.72], [-1.72, 6.11, 29.36], [-4.15, 5.92, 27.91], [-1.77, 6.22, 26.51], [-5.19, 8.09, 37.73], [-0.01, 13.22, 36.4], [6.55, 4.68, 34.93], [-0.01, 13.23, 33.55], [-5.18, 8.1, 32.11], [-0.01, 13.26, 30.7], [-5.17, 8.09, 29.36], [0.05, 13.19, 27.88], [-5.13, 8.06, 26.48], [4.48, 9.07, 37.73], [2.06, 8.83, 36.4], [1.03, 11.03, 34.93], [2.07, 8.83, 33.55], [4.48, 9.08, 32.11], [2.08, 8.81, 30.7], [4.48, 9.06, 29.27], [2.04, 8.85, 27.92], [4.38, 9.09, 26.47]], "relaxed_positions_A": [[-1.9, 8.44, 7.64], [-0.0, 9.49, 7.07], [3.8, 10.74, 9.01], [-1.9, 6.71, 9.11], [-1.9, 8.07, 11.02], [-3.8, 9.42, 10.97], [0.0, 10.74, 12.89], [-1.9, 6.71, 12.89], [-1.9, 8.06, 14.79], [0.0, 9.4, 14.79], [3.8, 10.74, 16.69], [-1.9, 6.71, 16.69], [-1.9, 8.06, 18.59], [-3.8, 9.4, 18.59], [-3.8, 5.41, 20.45], [-1.89, 6.74, 20.49], [-1.87, 8.03, 22.42], [-3.8, 9.35, 22.42], [3.91, 10.53, 24.42], [-1.73, 6.49, 24.2], [-1.9, 13.81, 7.64], [-0.0, 14.86, 7.07], [-3.8, 10.74, 9.01], [-1.9, 12.08, 9.11], [-1.9, 13.44, 11.02], [3.8, 4.05, 10.97], [0.0, 16.11, 12.89], [-1.9, 12.08, 12.89], [-1.9, 13.43, 14.79], [0.0, 14.77, 14.79], [-3.8, 10.74, 16.69], [-1.9, 12.08, 16.69], [-1.9, 13.43, 18.59], [3.8, 4.03, 18.59], [-3.81, 10.7, 20.51], [-1.92, 12.05, 20.46], [-1.88, 13.4, 22.33], [3.77, 3.95, 22.34], [-3.96, 10.72, 24.28], [-1.98, 12.11, 24.25], [1.9, 3.07, 7.64], [3.8, 4.12, 7.07], [0.0, 16.11, 9.01], [-5.7, 12.08, 9.11], [1.9, 2.7, 11.02], [0.0, 4.05, 10.97], [3.8, 5.37, 12.89], [-5.7, 12.08, 12.89], [1.9, 2.69, 14.79], [3.8, 4.03, 14.79], [0.0, 0.0, 16.69], [1.9, 1.34, 16.69], [1.9, 2.69, 18.59], [0.0, 4.03, 18.59], [0.0, 16.1, 20.48], [-5.69, 12.06, 20.48], [1.81, 2.64, 22.37], [0.02, 4.06, 22.36], [7.38, 5.27, 24.2], [1.69, 1.3, 24.25], [1.9, 8.44, 7.64], [3.8, 9.49, 7.07], [0.0, 5.37, 9.01], [1.9, 6.71, 9.11], [1.9, 8.07, 11.02], [0.0, 9.42, 10.97], [3.8, 10.74, 12.89], [1.9, 6.71, 12.89], [1.9, 8.06, 14.79], [3.8, 9.4, 14.79], [0.0, 5.37, 16.69], [1.9, 6.71, 16.69], [1.9, 8.06, 18.59], [0.0, 9.4, 18.59], [0.01, 5.4, 20.48], [1.91, 6.74, 20.5], [1.91, 8.16, 22.35], [-0.02, 9.44, 22.42], [0.28, 5.13, 24.44], [1.98, 6.83, 24.26], [-5.7, 8.44, 7.64], [-3.8, 9.49, 7.07], [0.0, 10.74, 9.01], [1.9, 12.08, 9.11], [-5.7, 8.07, 11.02], [0.0, 14.79, 10.97], [-3.8, 10.74, 12.89], [1.9, 12.08, 12.89], [1.9, 13.43, 14.79], [-3.8, 9.4, 14.79], [0.0, 10.74, 16.69], [1.9, 12.08, 16.69], [1.9, 13.43, 18.59], [0.0, 14.77, 18.59], [-0.01, 10.75, 20.48], [1.88, 12.09, 20.5], [1.91, 13.36, 22.45], [0.01, 14.7, 22.34], [-0.39, 10.37, 24.53], [2.09, 12.15, 24.48], [-1.9, 3.07, 7.64], [-0.0, 4.12, 7.07], [3.8, 5.37, 9.01], [5.7, 6.71, 9.11], [-1.9, 2.7, 11.02], [3.8, 9.42, 10.97], [0.0, 5.37, 12.89], [5.7, 6.71, 12.89], [5.7, 8.06, 14.79], [0.0, 4.03, 14.79], [3.8, 5.37, 16.69], [5.7, 6.71, 16.69], [5.7, 8.06, 18.59], [3.8, 9.4, 18.59], [3.79, 5.37, 20.46], [5.7, 6.7, 20.46], [-1.9, 2.76, 22.29], [3.79, 9.47, 22.34], [3.88, 5.64, 23.81], [5.69, 6.88, 24.18], [6.54, 4.68, 37.78], [4.13, 4.43, 36.46], [3.1, 6.64, 34.98], [4.13, 4.44, 33.61], [6.55, 4.68, 32.17], [4.12, 4.45, 30.72], [6.52, 4.69, 29.29], [4.11, 4.48, 27.64], [-0.94, 15.31, 26.53], [3.09, 6.63, 37.78], [0.68, 6.38, 36.46], [-0.36, 8.59, 34.98], [0.68, 6.39, 33.61], [3.09, 6.64, 32.17], [0.69, 6.37, 30.74], [3.12, 6.61, 29.32], [0.64, 6.41, 27.89], [2.95, 6.76, 26.47], [1.02, 11.02, 37.78], [-1.4, 10.78, 36.46], [-2.43, 12.98, 34.98], [-1.39, 10.79, 33.61], [1.02, 11.03, 32.17], [-1.4, 10.79, 30.78], [1.03, 11.03, 29.42], [-1.39, 10.82, 28.01], [1.07, 11.04, 26.63], [-2.43, 12.97, 37.78], [2.75, 1.99, 36.46], [1.71, 4.19, 34.98], [2.75, 2.0, 33.61], [-2.43, 12.98, 32.17], [2.74, 2.01, 30.72], [-2.44, 13.03, 29.33], [2.81, 2.02, 27.84], [-2.34, 12.92, 26.44], [1.71, 4.19, 37.78], [-0.71, 3.94, 36.46], [-1.74, 6.15, 34.98], [-0.7, 3.95, 33.61], [1.71, 4.2, 32.17], [-0.7, 3.94, 30.72], [1.7, 4.2, 29.26], [-0.76, 3.93, 27.78], [1.6, 4.21, 26.48], [-0.36, 8.58, 37.78], [-2.78, 8.34, 36.46], [-3.81, 10.54, 34.98], [-2.77, 8.34, 33.61], [-0.36, 8.59, 32.17], [-2.77, 8.35, 30.78], [-0.36, 8.61, 29.38], [-2.75, 8.31, 27.96], [-0.35, 8.7, 26.57], [-3.81, 10.53, 37.78], [-6.23, 10.29, 36.46], [0.33, 1.75, 34.98], [-6.23, 10.3, 33.61], [-3.81, 10.54, 32.17], [-6.24, 10.31, 30.76], [-3.81, 10.54, 29.4], [-6.21, 10.28, 27.96], [-3.79, 10.42, 26.72], [0.33, 1.75, 37.78], [5.51, 6.87, 36.46], [4.48, 9.08, 34.98], [5.51, 6.88, 33.61], [0.33, 1.75, 32.17], [5.52, 6.87, 30.72], [0.32, 1.76, 29.3], [5.52, 6.87, 27.76], [0.53, 1.67, 26.39], [-1.74, 6.14, 37.78], [-4.16, 5.9, 36.46], [-5.19, 8.1, 34.98], [-4.16, 5.9, 33.61], [-1.74, 6.15, 32.17], [-4.15, 5.89, 30.78], [-1.71, 6.12, 29.36], [-4.15, 5.93, 27.96], [-1.73, 6.24, 26.5], [-5.19, 8.09, 37.78], [-0.01, 13.22, 36.46], [6.55, 4.68, 34.98], [-0.01, 13.23, 33.61], [-5.19, 8.1, 32.17], [-0.02, 13.25, 30.75], [-5.19, 8.1, 29.39], [0.04, 13.19, 27.9], [-5.16, 8.07, 26.48], [4.47, 9.07, 37.78], [2.06, 8.83, 36.46], [1.02, 11.03, 34.98], [2.06, 8.83, 33.61], [4.48, 9.08, 32.17], [2.07, 8.82, 30.76], [4.47, 9.07, 29.3], [2.03, 8.86, 27.95], [4.37, 9.12, 26.49]], "largest_force_eV_per_A": 0.014}, "run_times": ["structure search with the learned potential PET-MAD and D3 (219 atoms): 497 s on 16 vCPUs (AMD EPYC).", "r²SCAN+rVV10 potentials and edges of a bulk crystal in our DFT code (2 atoms): 4 s on 16 vCPUs (AMD EPYC).", "HSE06 band edges of a bulk crystal in our DFT code (2 atoms): 9 s on 16 vCPUs (Intel Xeon).", "r²SCAN+rVV10 relaxation of a slab in our DFT code, 3 runs (99 to 219 atoms): 40 to 344 s each on 16 vCPUs (AMD EPYC).", "r²SCAN+rVV10 single point of a slab in our DFT code (219 atoms): 225 s on 60 vCPUs (AMD EPYC).", "r²SCAN+rVV10 single point of a slab in our DFT code, 2 runs (99 to 120 atoms): 53 to 159 s each on 16 vCPUs (AMD EPYC)."]}